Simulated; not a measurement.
{"material": "amorphous Si₅₈Y₃₇Al₅ oxynitride with 23% N", "family": "silicate, aluminate and oxynitride glasses", "design": {"Al": 5, "Mg": 0, "Sr": 0, "La": 0, "Y": 37, "Sc": 0, "Ta": 0, "Ti": 0, "nitrogen": 23}, "nominal_atomic_percent": {"Si": 22.26, "Y": 14.2, "Al": 1.92, "O": 47.45, "N": 14.17}, "method": "One small cell of this glass, which a learned potential quenched from the melt. r²SCAN in the DFT code relaxed the atoms without spin, in a cell whose volume the potential had set, and HSE06 was run on the result. A gap lies between a cell's highest filled and lowest empty levels at Γ, so tail and defect states count. The formation energy is from the elements' crystals and O₂ and N₂ molecules, with no correction. The quench is many orders of magnitude faster than any real melt's, and the glass has no hydrogen or pores, so a deposited film may be denser or lighter. This composition may crystallise, unmix or lose nitrogen when it is really melted.", "check_against_measurements": "None of these values has been checked against measurements.", "atoms_in_the_cell": {"Al": 2, "N": 11, "O": 37, "Si": 17, "Y": 11}, "shows_crystalline_order": false, "formation_energy_ev_per_atom": -2.804, "r2scan_gap_ev": 3.608, "hse06_gap_ev": 4.478, "relaxation": {"converged": true, "steps": 6, "energy_change_ev": -0.09, "largest_force_left_ev_per_angstrom": 0.054}, "structure_from_the_learned_potential": {"cubic_cell_side_angstrom": 10.045, "positions_angstrom": {"Al": [[5.466, 3.529, 5.675], [9.455, 4.482, 9.172]], "N": [[6.785, 8.865, 8.875], [2.718, 7.692, 4.59], [7.767, 2.242, 2.124], [9.769, 0.749, 3.149], [6.668, 4.793, 2.56], [3.31, 2.267, 0.042], [8.109, 9.517, 1.004], [0.649, 8.306, 2.462], [4.9, 9.571, 7.155], [7.071, 7.834, 6.351], [7.181, 6.967, 0.873]], "O": [[8.86, 4.906, 0.839], [6.197, 7.318, 3.74], [1.688, 7.12, 9.677], [5.238, 9.034, 0.987], [4.822, 6.974, 7.947], [2.279, 0.242, 6.043], [9.839, 0.986, 7.06], [1.052, 2.313, 5.336], [9.531, 3.825, 4.023], [8.37, 3.272, 8.503], [9.3, 6.091, 8.606], [3.102, 0.296, 2.998], [2.088, 2.234, 7.798], [4.828, 1.783, 5.689], [5.955, 3.746, 7.355], [3.701, 3.969, 5.363], [3.063, 4.683, 8.417], [0.393, 5.773, 5.858], [4.893, 2.655, 2.503], [2.208, 2.776, 2.36], [6.378, 1.823, 9.165], [6.739, 2.934, 4.468], [8.264, 8.83, 4.017], [1.879, 7.976, 7.178], [6.428, 4.463, 9.887], [5.822, 5.271, 5.189], [7.267, 0.931, 6.457], [9.82, 1.431, 0.637], [8.343, 6.058, 4.36], [0.358, 8.817, 5.182], [2.45, 9.61, 9.421], [5.876, 9.658, 4.626], [0.915, 5.811, 3.254], [9.987, 8.777, 8.723], [0.957, 3.796, 9.694], [3.082, 7.189, 2.049], [3.717, 4.689, 1.235]], "Si": [[6.719, 3.345, 8.694], [6.514, 3.07, 2.832], [8.654, 0.867, 1.76], [1.838, 7.219, 3.108], [7.209, 5.325, 1.016], [9.855, 5.349, 4.435], [5.73, 0.507, 6.085], [6.939, 8.384, 4.795], [6.776, 8.564, 0.497], [1.942, 8.714, 5.681], [1.27, 1.447, 6.674], [1.554, 8.439, 8.753], [2.403, 3.298, 9.007], [5.892, 8.219, 7.577], [3.617, 3.128, 1.485], [6.747, 5.749, 3.98], [9.805, 9.163, 3.626]], "Y": [[3.549, 5.769, 6.431], [0.034, 3.345, 1.941], [1.722, 0.485, 1.395], [3.03, 2.085, 4.384], [9.233, 7.306, 6.897], [9.464, 7.418, 0.516], [4.654, 0.427, 9.236], [3.718, 6.302, 10.005], [8.8, 1.916, 5.001], [8.345, 0.63, 8.68], [4.402, 8.668, 3.056]]}}, "structure_relaxed_by_dft": {"cubic_cell_side_angstrom": 10.045, "positions_angstrom": {"Al": [[5.471, 3.541, 5.683], [9.448, 4.503, 9.149]], "N": [[6.743, 8.89, 8.886], [2.715, 7.674, 4.605], [7.778, 2.235, 2.122], [9.763, 0.721, 3.172], [6.701, 4.788, 2.567], [3.319, 2.289, 0.044], [8.116, 9.522, 0.98], [0.65, 8.283, 2.482], [4.897, 9.57, 7.141], [7.06, 7.842, 6.364], [7.173, 6.978, 0.878]], "O": [[8.862, 4.932, 0.821], [6.223, 7.305, 3.74], [1.669, 7.103, 9.664], [5.235, 9.043, 1.006], [4.806, 6.981, 7.972], [2.25, 0.245, 6.04], [9.813, 1.004, 7.039], [1.063, 2.355, 5.341], [9.516, 3.821, 3.984], [8.359, 3.287, 8.51], [9.249, 6.11, 8.591], [3.119, 0.285, 3.02], [2.078, 2.239, 7.789], [4.812, 1.79, 5.684], [5.943, 3.748, 7.366], [3.721, 4.008, 5.359], [3.064, 4.684, 8.421], [0.419, 5.699, 5.878], [4.908, 2.656, 2.468], [2.221, 2.771, 2.36], [6.377, 1.827, 9.159], [6.714, 2.924, 4.462], [8.263, 8.814, 4.029], [1.898, 7.963, 7.18], [6.426, 4.466, 9.896], [5.885, 5.272, 5.209], [7.255, 0.938, 6.426], [9.842, 1.436, 0.675], [8.396, 6.07, 4.379], [0.351, 8.78, 5.206], [2.465, 9.576, 9.432], [5.87, 9.645, 4.619], [0.958, 5.78, 3.278], [9.99, 8.781, 8.71], [0.944, 3.798, 9.673], [3.088, 7.197, 2.052], [3.719, 4.706, 1.261]], "Si": [[6.712, 3.355, 8.699], [6.523, 3.068, 2.831], [8.668, 0.861, 1.769], [1.853, 7.205, 3.116], [7.204, 5.334, 1.016], [9.888, 5.318, 4.439], [5.714, 0.512, 6.068], [6.931, 8.379, 4.802], [6.76, 8.574, 0.502], [1.94, 8.709, 5.692], [1.247, 1.458, 6.66], [1.551, 8.427, 8.753], [2.4, 3.289, 9.004], [5.876, 8.216, 7.577], [3.627, 3.146, 1.485], [6.792, 5.75, 3.985], [9.809, 9.142, 3.651]], "Y": [[3.518, 5.791, 6.432], [0.035, 3.378, 1.909], [1.744, 0.489, 1.41], [3.031, 2.105, 4.384], [9.218, 7.263, 6.853], [9.437, 7.446, 0.507], [4.657, 0.429, 9.218], [3.714, 6.296, 9.994], [8.782, 1.915, 4.986], [8.298, 0.619, 8.662], [4.42, 8.663, 3.053]]}}, "run_times": ["a learned potential's quench at 7 K/ps in LAMMPS, 4 melts to a run, 4 runs (399 to 401 atoms): 4,493 to 4,525 s each on 4 vCPUs (AMD EPYC).", "a learned potential's quench of 6 small cells in LAMMPS (78 atoms): 238 s on 4 vCPUs (AMD EPYC).", "r²SCAN relaxation, 6 runs (78 to 81 atoms): 26 to 62 s each on 16 vCPUs (AMD EPYC, Intel Xeon).", "r²SCAN single point, 6 runs (78 to 81 atoms): 9 to 22 s each on 16 vCPUs (AMD EPYC, Intel Xeon).", "HSE06 single point, 6 runs (78 to 81 atoms): 28 to 82 s each on 16 vCPUs (AMD EPYC, Intel Xeon)."]}